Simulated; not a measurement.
{"property": "segregation of a dopant, solute or vacancy to a planar fault", "host": "InN", "host_structure": "wurtzite", "fault": "inversion domain boundary of the type IDB* on (1 0 -1 0)", "guest": "Zr on a site of In, at a charge of +1", "series": ["Guests on sites of In at the inversion domain boundary of the type IDB* on (1 0 -1 0) in wurtzite InN"], "definition": "A segregation energy is that of the cell with the guest at a site, less that with it at the reference, 8.2 Å from the fault's middle. A negative one means that the fault binds the guest. The two elements change places across the boundary, and one side is shifted by c/2, so that as built no like atoms bond. The cell has a uniform background of opposite charge, and no free carriers. The record is for this charge alone, which needn't be the stable one.", "method": "r²SCAN, with plane waves and PAW, in a fixed periodic cell of 288 sites, in which the faults lie 18 Å apart and the guest 10.6 Å from its images. The learned potential PET-MAD, which knows no charge, relaxed 24 starts, with the guest or its neighbours pushed off each site. r²SCAN relaxed every atom, from each ideal site, shaken and without symmetry. The plane waves faded out smoothly about a cutoff of 510 eV, with Gaussian smearing of 0.01 eV, and energies are taken to zero width. The k-mesh was 2×2×1, shifted off Γ. The DFT code's search for lower electronic states ran on each final structure, and included magnetic ones. HSE06 and PBEsol repeated the main sites as single points on r²SCAN's structures, at 480 and 480 eV. The structures were scaled by 0.998 for PBEsol, which brings the pure host to that functional's own volume. There is no spin–orbit coupling, and no vibration or temperature. Neighbours are listed out to 2.64 Å, or to 1.22 times the nearest one's distance if that is more.", "known_errors": "No segregation energy has been checked against a measurement. Wider or longer cells moved ten guests' energies by 0.003 eV (3%) on average, and at most by 0.019. A search with about three times the starts, and harder shakes, changed one of 32 cases drawn at random by over 0.01 eV: an interstitial H, by 0.08. None of those guests had a lone pair.", "segregation_energy_on_the_site_nearest_the_fault's_middle_eV": {"r2SCAN": 0.004, "HSE06": -0.004, "PBEsol": -0.004}, "agreement": "Every method is within 0.01 of zero.", "lowest_site_near_the_fault": {"height_ang": -2.07, "segregation_energy_eV": {"r2SCAN": -0.127, "HSE06": -0.128, "PBEsol": -0.125}}, "sites": [{"height_ang": -1.08, "segregation_energy_eV": {"r2SCAN": 0.004, "HSE06": -0.004, "PBEsol": -0.004}, "r2SCAN": {"without_the_guest": {"neighbours_ang": "2 N at 2.145, 1 N at 2.161, 1 N at 2.207", "bader_charge_e": 1.55}, "neighbours_ang": "1 N at 2.080, 3 N at 2.089", "move_off_the_site_ang": 0.03, "bader_charge_e": 2.31, "gap_on_a_mesh_that_misses_the_band_edges_eV": 1.11}}, {"height_ang": -2.07, "segregation_energy_eV": {"r2SCAN": -0.127, "HSE06": -0.128, "PBEsol": -0.125}, "r2SCAN": {"without_the_guest": {"neighbours_ang": "2 N at 2.141, 2 N at 2.167", "bader_charge_e": 1.56}, "neighbours_ang": "2 N at 2.073, 2 N at 2.093", "move_off_the_site_ang": 0.0, "bader_charge_e": 2.31, "gap_on_a_mesh_that_misses_the_band_edges_eV": 1.11}}, {"height_ang": -4.13, "segregation_energy_eV": {"r2SCAN": 0.016}, "r2SCAN": {"without_the_guest": {"neighbours_ang": "2 N at 2.159, 2 N at 2.167", "bader_charge_e": 1.55}, "neighbours_ang": "3 N at 2.086, 1 N at 2.091", "move_off_the_site_ang": 0.0, "bader_charge_e": 2.31, "gap_on_a_mesh_that_misses_the_band_edges_eV": 1.12}}, {"height_ang": -5.15, "segregation_energy_eV": {"r2SCAN": -0.011}, "r2SCAN": {"without_the_guest": {"neighbours_ang": "3 N at 2.161, 1 N at 2.171", "bader_charge_e": 1.55}, "neighbours_ang": "4 N at 2.088", "move_off_the_site_ang": 0.0, "bader_charge_e": 2.31, "gap_on_a_mesh_that_misses_the_band_edges_eV": 1.12}}, {"height_ang": -7.2, "segregation_energy_eV": {"r2SCAN": 0.005}, "r2SCAN": {"without_the_guest": {"neighbours_ang": "3 N at 2.162, 1 N at 2.170", "bader_charge_e": 1.55}, "neighbours_ang": "4 N at 2.088", "move_off_the_site_ang": 0.0, "bader_charge_e": 2.31, "gap_on_a_mesh_that_misses_the_band_edges_eV": 1.13}}, {"height_ang": -8.22, "role": "the reference", "stands_at_eV": 0.0, "r2SCAN": {"without_the_guest": {"neighbours_ang": "3 N at 2.161, 1 N at 2.171", "bader_charge_e": 1.55}, "neighbours_ang": "4 N at 2.088", "move_off_the_site_ang": 0.01, "bader_charge_e": 2.31, "gap_on_a_mesh_that_misses_the_band_edges_eV": 1.14}}], "clean_fault_r2SCAN": {"energy_mJ_per_m2": 209, "expansion_along_the_normal_ang": 0.058, "volume_for_each_site_ang3": 15.64}, "perfect_crystal_r2SCAN": {"space_group": "P6_3mc (186)", "unstrained_cell_to_which_the_indices_refer": {"a_ang": 3.548, "b_ang": 3.548, "c_ang": 5.722, "alpha": 90.0, "beta": 90.0, "gamma": 120.0}, "bulk_modulus_at_fixed_shape_and_sites_GPa": 140, "unstrained_gap_eV": 0.08}, "structures_r2SCAN": {"about": "The atoms are those nearest the guest, in Å from it, with z along the fault's normal.", "cell_ang": [[10.643, 0.0, 0.0], [0.0, 11.444, 0.0], [0.0, 0.0, 36.984]], "at_a_height_of_-1.08_ang": ["Zr 0.000 0.000 0.000", "N 0.000 0.087 2.078", "N -1.725 0.651 -0.980", "N 1.725 0.651 -0.980", "N 0.000 -2.091 -0.060", "In 0.000 -2.182 2.150", "N 0.000 3.491 0.003", "In -1.781 2.858 -1.005", "In 1.781 2.858 -1.005", "In -1.793 -2.875 -1.027", "In 1.794 -2.875 -1.027", "In -1.777 -0.017 -3.088", "In 1.777 -0.017 -3.088", "In 3.567 0.021 -0.018", "In -3.567 0.021 -0.018", "In -1.793 0.700 3.154", "In 1.792 0.700 3.154"], "at_the_reference": ["Zr 0.000 0.000 0.000", "N 0.000 0.653 -1.982", "N 0.000 -2.088 -0.002", "N 1.720 0.653 0.989", "N -1.720 0.653 0.989", "N 0.000 3.515 -0.002", "In 1.783 2.863 1.030", "In -1.783 2.863 1.030", "In 0.000 2.864 -2.065", "In 1.784 -2.879 1.029", "In -1.784 -2.879 1.029", "In 0.000 -2.879 -2.065", "In 3.564 -0.014 -0.006", "In -3.564 -0.014 -0.006", "In 1.788 -0.012 -3.087", "In -1.788 -0.012 -3.087", "In 1.776 -0.009 3.096", "In -1.776 -0.009 3.096"]}, "run_times": ["r²SCAN relaxation of the perfect crystal, in the DFT code (4 atoms): 14 s on 8 vCPUs (AMD EPYC).", "a search of a boundary's structures on the learned potential PET-MAD (48 atoms): 53 s on 16 vCPUs (AMD EPYC).", "r²SCAN relaxation of a fault, with single points of it and of the perfect crystal, in the DFT code (48 atoms): 321 s on 16 vCPUs (AMD EPYC).", "a search of a guest's sites and forms on the learned potential PET-MAD (288 atoms): 98 s on 16 vCPUs (AMD EPYC).", "r²SCAN runs of the wide cell without a guest, in the DFT code, 2 runs (288 atoms): 86 to 540 s each on 16 vCPUs (Intel Xeon).", "r²SCAN relaxation and single point of a guest at one site, in the DFT code, 5 runs (288 atoms): 1,198 to 2,337 s each on 16 vCPUs (AMD EPYC, Intel Xeon).", "r²SCAN relaxation and single point of a guest at one site, in the DFT code (288 atoms): 37 s on one H100.", "HSE06 single points on r²SCAN's structures, in the DFT code (288 atoms): 156 s on one H100.", "PBEsol search for the perfect crystal's volume, in the DFT code (4 atoms): 5 s on 8 vCPUs (AMD EPYC).", "PBEsol single points on r²SCAN's structures, in the DFT code, 3 runs (288 atoms): 1,025 to 1,912 s each on 16 vCPUs (Intel Xeon 6975P-C, Intel Xeon Platinum 8375C)."]}